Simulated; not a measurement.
{"property": "local vibrational modes of a defect", "host": "wurtzite ZnO", "formula": "ZnO", "defect": "P on a site of O", "symbol": "P_O", "charge": "0", "space_group_of_the_host": "P6_3mc", "series": ["Local modes of an atom on a site of O in wurtzite ZnO", "Local modes of P_O in wurtzite ZnO, by charge", "Local modes of P_O(0) across hosts"], "method": "Every value is calculated by DFT, and not measured, in the plane-wave PAW program VASP 6.6.1, and is in the meta-GGA r²SCAN unless it's under another method's name. The cell has 140 sites, on the lattice of r²SCAN in our DFT code, with one mean-value k-point, a cutoff of 500 eV and the PAW files O_GW_new, P_GW and Zn_GW. Each run began with a rough one in PBEsol. The form and spin that it starts from were the lowest at this charge in HSE06, in a search of many sites, shapes and spins in our DFT code, in which this charge is stable for some Fermi levels. That leaves out states whose carrier spreads into the host's bands. Such a search misses a lower form in about 4% of cases. r²SCAN relaxed that start, and moved the light atom (P#1) by ±0.02 Å along three axes. The other force constants began as the perfect supercell's in r²SCAN, with guessed springs for new bonds. Those that a local mode needs were then calculated, by further moves along it, until at least 95% of it lay along calculated moves. That analysis is by our own code. To compare methods, the GGAs PBEsol and RPBE were each set to relax the defect in that cell, and to move it there along the highest of those modes, up to three (only the highest of a degenerate set), allowing for a small change in their shape. All keep that one lattice. Each method's own would change its values. There is no dispersion term, spin–orbit coupling, temperature or zero-point expansion of the lattice.", "lab_check": "For modes of heavier atoms, r²SCAN passed a check against 45 measured lines in semiconductors, with none in an oxide. It found no mode for one. Its harmonic values of the rest were 2.0% off on average and 9% at worst, and its changes between defects in one host were 8% off, with the right sign in 269 of the 270 that were over 3%. HSE06 was about 2% off, and PBEsol and RPBE 3 to 4% too low. Over both H and heavier atoms, 45 isotope shifts were 4.6% off. Most of the measured lines were read in abstracts, reviews and tables, and no mode in a gap of the host's bands was among them.", "known_error": "Most defects' modes in such crystals differ by under 3% between this cell and a smaller one. But among those for which the smaller was given up, as here, they differed by up to 15%, and no cell larger than this one was tried. Harder PAW files at 950 eV changed 115 defects' modes by 0.5% on average and 7% at most. Moving every atom changed three defects' by at most 0.2%. A mode near a band's edge can count as local in one cell and not in another, and one can be missed if it's weakly localised, above all in a gap, or if it lies mostly on a displaced neighbour. Under 1,000 cm⁻¹ HSE06's values, which come from its forces, are now and then rough. ", "definitions": "A local mode here lies outside the perfect crystal's phonon bands (over 1% above their top, or in a gap and 2.5% clear of them), and has at least 30% of its kinetic energy on the light atoms and their neighbours. The defect's other atoms may have modes of their own, which are given apart, and only where they were calculated and lie over 2% above the bands. The point group is that of the atoms within about 3 Å of the defect, to 0.05 Å. Modes that it makes degenerate are given as one, at their mean, since the cell's shape and its k-points can split them, and can lower the point group too. Wavenumbers are harmonic unless they're called anharmonic, and are for each element's commonest isotope. Whether a mode shows in infrared absorption or Raman scattering isn't calculated. A light atom's force constants and own wavenumbers are with every other atom held, along its three principal axes, and aren't lines of a spectrum. Its quartiles are those of the wavenumbers among which its kinetic energy along that axis is shared once all atoms move. Inside the host's bands these are rough, since they rest mostly on the perfect crystal's force constants, and are no sharp lines. A small v is a vacancy.", "notes": ["A smaller cell, of 72 sites, was tried first and given up. A light atom's bond came out 1.6% off the search's.", "In a cell of 72 sites with one k-point the highest compared wavenumber moved by -10%, so the methods aren't compared there, and HSE06 wasn't run.", "Its values may then still depend on the cell's size and the k-points."], "structure_in_r²SCAN": {"shape": "One P lies on a 4-fold site of O, with 4 Zn at 2.25 to 2.26 Å.", "point_group": "Cs", "atoms_Å": {"P#1": "0.000 0.000 0.000", "Zn#2": "1.806 1.055 0.822", "Zn#3": "0.064 -2.133 0.710", "Zn#4": "-1.809 1.130 0.714", "Zn#5": "-0.081 -0.043 -2.259"}, "largest_force_left_eV/Å": 0.008}, "electrons_in_r²SCAN": {"net_spin_μB": 1, "moments_in_the_atoms'_spheres_μB": {"P#1": 0.3}, "least_gap_within_one_spin_at_the_k_point_eV": 0.55, "energies_of_other_net_spins_above_it_unrelaxed_eV": {"3 μB": 1.81}}, "top_of_the_host's_phonon_bands_in_r²SCAN": "584 cm⁻¹, from the force constants of a perfect cell of 140 sites. Those lack the long-range field of the longest longitudinal optical waves, which may lie higher, or in a gap. Without that field a gap among the optical bands can also close, and a mode in it then isn't listed.", "local_modes": [{"r²SCAN_wavenumber_cm⁻¹": 346, "degeneracy": 1, "lies": "in the gap between the host's phonon bands, from 269 to 379 cm⁻¹", "shares_of_its_kinetic_energy": {"P#1": 0.66, "Zn#2": 0.1, "Zn#3": 0.07, "Zn#4": 0.05, "Zn#5": 0.02}, "moves_for_a_longest_of_1": {"P#1": "-0.77 -0.52 0.36", "Zn#2": "0.23 0.13 0.07", "Zn#3": "0.01 0.20 -0.10", "Zn#4": "0.15 -0.08 -0.09", "Zn#5": "0.00 0.00 -0.13"}, "changes_of_bonds_with_those_moves": {"P#1–Zn#2": 1.0, "P#1–Zn#4": -0.66, "P#1–Zn#3": -0.81, "P#1–Zn#5": 0.46}, "direction_of_P#1's_move": "69° from the c axis", "by_method_cm⁻¹": {"r²SCAN": 346, "PBEsol": 345, "RPBE": 355}, "methods'_range_as_%_of_their_mean": 2.8}, {"r²SCAN_wavenumber_cm⁻¹": 333, "degeneracy": 1, "lies": "in the gap between the host's phonon bands, from 269 to 379 cm⁻¹", "shares_of_its_kinetic_energy": {"P#1": 0.53, "Zn#4": 0.1, "Zn#3": 0.07}, "moves_for_a_longest_of_1": {"P#1": "0.50 -0.84 -0.21", "Zn#2": "0.07 -0.09 0.01", "Zn#3": "0.01 0.22 -0.12", "Zn#4": "-0.25 0.12 0.11", "Zn#5": "0.04 -0.07 0.07"}, "changes_of_bonds_with_those_moves": {"P#1–Zn#4": 1.19, "P#1–Zn#3": -0.98, "P#1–Zn#5": -0.28}, "direction_of_P#1's_move": "78° from the c axis", "by_method_cm⁻¹": {"r²SCAN": 333, "PBEsol": 338, "RPBE": 358}, "methods'_range_as_%_of_their_mean": 7.2}, {"r²SCAN_wavenumber_cm⁻¹": 324, "degeneracy": 1, "lies": "in the gap between the host's phonon bands, from 269 to 379 cm⁻¹", "shares_of_its_kinetic_energy": {"P#1": 0.54, "Zn#5": 0.1, "Zn#2": 0.05, "Zn#3": 0.03}, "moves_for_a_longest_of_1": {"P#1": "0.36 0.00 0.93", "Zn#2": "-0.17 -0.13 -0.06", "Zn#3": "0.06 0.13 0.03", "Zn#4": "0.07 0.03 0.08", "Zn#5": "0.01 -0.02 -0.30"}, "changes_of_bonds_with_those_moves": {"P#1–Zn#2": -0.85, "P#1–Zn#3": -0.42, "P#1–Zn#5": 1.25}, "direction_of_P#1's_move": "21° from the c axis", "by_method_cm⁻¹": {"r²SCAN": 324, "PBEsol": 327, "RPBE": 348}, "methods'_range_as_%_of_their_mean": 7.1}], "light_atoms_in_r²SCAN": [{"atom": "P#1", "neighbours_Å": {"Zn#2": 2.248, "Zn#4": 2.249, "Zn#3": 2.249, "Zn#5": 2.261}, "principal_axes": [{"axis": "-0.26 0.95 0.16", "force_constant_eV/Å²": 12.5, "own_wavenumber_cm⁻¹": 331, "quartiles_cm⁻¹": [330, 330, 350]}, {"axis": "0.81 0.13 0.57", "force_constant_eV/Å²": 12.1, "own_wavenumber_cm⁻¹": 327, "quartiles_cm⁻¹": [320, 320, 350]}, {"axis": "0.52 0.28 -0.81", "force_constant_eV/Å²": 11.5, "own_wavenumber_cm⁻¹": 318, "quartiles_cm⁻¹": [320, 350, 350]}]}], "bonds_by_method_Å": {"mean from P#1 to Zn#2, Zn#4, Zn#3 and Zn#5": {"r²SCAN": 2.252, "PBEsol": 2.246, "RPBE": 2.242}}, "host_crystal": {"primitive_cell_Å": ["3.2354 0.0000 0.0000", "-1.6177 2.8020 0.0000", "0.0000 0.0000 5.2115"], "supercell_matrices": {"140 sites": [[2, 4, -1], [1, -3, -1], [-4, -3, -1]]}}, "run_times": ["r²SCAN relaxation, force constants and local modes, in VASP, in the small cell (72 atoms): 8,262 s on 16 vCPUs (Intel Xeon).", "r²SCAN relaxation, force constants and local modes, in VASP, in the main cell (140 atoms): 12,973 s on 32 vCPUs (Intel Xeon).", "r²SCAN relaxation and displacements, in VASP, in the small cell (72 atoms): 4,605 s on 16 vCPUs (Intel Xeon).", "PBEsol relaxation and displacements, in VASP, in the main cell (140 atoms): 3,718 s on 32 vCPUs (Intel Xeon).", "RPBE relaxation and displacements, in VASP, in the main cell (140 atoms): 4,096 s on 32 vCPUs (Intel Xeon).", "r²SCAN single point at another spin, in VASP, in the main cell (140 atoms): 992 s on 32 vCPUs (AMD EPYC)."]}